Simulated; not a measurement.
{"formula": "Y7PdBr12", "space_group": "R-3", "property": "Bader charges", "method": {"name": "r²SCAN+rVV10, with Bader's analysis of the density", "program": "our DFT code", "known_error": "In our tests on over 100 crystals, our DFT code's and VASP's mean charges of an element differed by 0.01 e in the median, and by about 0.3 e at most, in perchlorates, where our DFT code's match a calculation with all the electrons."}, "notes": ["A Bader charge is not an oxidation state: in a salt it's usually smaller, and in an alloy it also counts how the atoms share the space.", "Our own script averages the atoms' charges, and gives any maximum of the density on a bond between two like atoms of a non-metal or metalloid to those atoms.", "The remaining notes are on the crystal's structure and ground state.", "r²SCAN+rVV10 can choose the wrong magnetic order, or give one to a crystal that really has none."], "caution": "The crystal's structure or ground state is in some doubt; see the notes after the results.", "structure": {"cell": {"a": 14.602, "c": 9.871}, "sites": [["Y", "3a", 0, 0, 0], ["Y", "18f", 0.0455, 0.1672, 0.3423], ["Pd", "3b", 0, 0, 0.5], ["Br", "18f", 0.0208, 0.5873, 0.161], ["Br", "18f", 0.0509, 0.1849, 0.8449]], "relaxed_in": "r²SCAN+rVV10", "starting_structure": "a guess, made by putting other elements into a known structure and scaling its cell"}, "values": {"mean_charges_e": {"Y": 1.79, "Pd": -3.16, "Br": -0.78}, "mean_basin_volumes_Å3": {"Y": 16.4, "Pd": 37.4, "Br": 37.7}}, "ground_state": {"method": "r²SCAN+rVV10", "program": "our DFT code", "energy_above_hull_meV_per_atom": 23, "magnetic_order": "antiferromagnetic"}, "notes_on_the_results": {"notes": ["The remaining notes are on the crystal's structure and ground state.", "In r²SCAN+rVV10, a gap as narrow as this crystal's is often half the real one, or less."]}, "run_times": {"this_property": ["Our DFT code, r²SCAN+rVV10 single point with Bader charges (40 atoms, 81 k-points, spin-polarised): 3.0 min on 16 vCPUs (Intel Xeon)."]}}